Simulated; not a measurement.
{"material": "amorphous Si₆₄Ta₃₆ oxide", "family": "silicate, aluminate and oxynitride glasses", "design": {"Al": 0, "Mg": 0, "Sr": 0, "La": 0, "Y": 0, "Sc": 0, "Ta": 36, "Ti": 0, "nitrogen": 0}, "nominal_atomic_percent": {"Si": 20.13, "Ta": 11.32, "O": 68.55}, "method": "One small cell of this glass, which a learned potential quenched from the melt. r²SCAN in the DFT code relaxed the atoms without spin, in a cell whose volume the potential had set, and HSE06 was run on the result. A gap lies between a cell's highest filled and lowest empty levels at Γ, so tail and defect states count. The formation energy is from the elements' crystals and O₂ and N₂ molecules, with no correction. The quench is many orders of magnitude faster than any real melt's, and the glass has no hydrogen or pores, so a deposited film may be denser or lighter. This composition may crystallise or unmix when it is really melted.", "check_against_measurements": "None of these values has been checked against measurements.", "atoms_in_the_cell": {"O": 57, "Si": 16, "Ta": 10}, "shows_crystalline_order": false, "formation_energy_ev_per_atom": -2.939, "r2scan_gap_ev": 4.232, "hse06_gap_ev": 5.371, "relaxation": {"converged": true, "steps": 8, "energy_change_ev": -0.263, "largest_force_left_ev_per_angstrom": 0.036}, "structure_from_the_learned_potential": {"cubic_cell_side_angstrom": 10.93, "positions_angstrom": {"O": [[5.81, 6.296, 5.922], [10.166, 6.222, 1.845], [5.399, 3.642, 6.217], [3.516, 2.097, 7.505], [5.017, 2.038, 0.166], [0.08, 1.6, 2.876], [9.078, 5.439, 4.253], [9.699, 8.477, 5.498], [0.253, 7.956, 3.136], [1.24, 10.339, 2.21], [3.804, 4.04, 9.932], [1.183, 3.557, 8.853], [6.816, 6.937, 10.754], [7.51, 5.758, 2.005], [8.837, 8.01, 9.434], [6.217, 4.4, 0.132], [7.609, 9.957, 4.86], [3.278, 9.874, 3.852], [9.794, 10.405, 3.598], [2.358, 6.172, 2.811], [3.784, 7.19, 10.267], [1.116, 0.091, 4.756], [10.507, 3.465, 6.765], [4.077, 7.414, 7.577], [0.371, 4.143, 3.066], [1.143, 8.063, 10.183], [6.564, 9.336, 9.798], [8.575, 3.47, 2.648], [0.853, 1.223, 7.711], [2.003, 5.612, 0.288], [9.76, 2.272, 9.011], [3.127, 8.606, 1.575], [6.67, 7.301, 8.129], [8.586, 8.197, 3.07], [3.1, 10.703, 6.388], [5.394, 0.468, 8.561], [6.044, 0.817, 6.0], [9.894, 8.729, 0.835], [2.822, 1.032, 9.952], [0.401, 6.021, 5.26], [1.676, 8.592, 5.629], [6.009, 3.06, 8.811], [7.831, 4.596, 6.457], [3.643, 0.223, 1.498], [1.485, 6.809, 7.77], [9.815, 6.392, 7.278], [7.77, 0.738, 9.781], [7.555, 10.302, 7.537], [6.624, 4.542, 4.128], [4.972, 6.186, 1.604], [0.169, 3.692, 0.39], [5.679, 8.973, 6.267], [9.341, 1.731, 0.672], [2.731, 9.638, 8.712], [10.277, 10.805, 9.984], [10.885, 9.02, 7.971], [2.567, 2.629, 0.98]], "Si": [[7.934, 4.834, 3.238], [6.386, 5.818, 0.87], [3.535, 1.421, 0.435], [2.827, 10.009, 2.295], [6.692, 10.243, 6.139], [6.805, 10.694, 8.951], [8.923, 9.235, 4.293], [9.283, 1.166, 10.107], [2.326, 10.009, 5.172], [5.553, 7.507, 6.971], [0.311, 0.098, 3.361], [5.279, 3.401, 10.227], [0.092, 2.628, 8.077], [9.879, 7.808, 2.135], [6.386, 4.806, 5.709], [7.228, 7.87, 9.528]], "Ta": [[10.225, 2.952, 1.883], [9.652, 5.025, 6.095], [2.689, 7.779, 8.862], [3.264, 6.798, 1.171], [2.558, 0.53, 8.089], [10.43, 8.917, 9.913], [0.565, 5.997, 3.318], [1.946, 3.88, 10.572], [5.344, 2.077, 7.307], [0.209, 7.785, 6.597]]}}, "structure_relaxed_by_dft": {"cubic_cell_side_angstrom": 10.93, "positions_angstrom": {"O": [[5.718, 6.292, 5.928], [10.138, 6.206, 1.866], [5.48, 3.628, 6.165], [3.545, 2.167, 7.484], [5.117, 1.978, 0.17], [0.074, 1.6, 2.9], [9.111, 5.472, 4.243], [9.738, 8.532, 5.468], [0.24, 7.927, 3.158], [1.292, 10.372, 2.209], [3.878, 3.98, 9.989], [1.22, 3.559, 8.884], [6.703, 6.92, 10.705], [7.493, 5.827, 1.984], [8.778, 7.973, 9.478], [6.327, 4.334, 0.118], [7.645, 10.014, 4.842], [3.281, 9.896, 3.88], [9.805, 10.381, 3.507], [2.341, 6.163, 2.813], [3.67, 7.174, 10.28], [1.096, 0.075, 4.762], [10.511, 3.462, 6.81], [4.077, 7.568, 7.618], [0.303, 4.158, 3.024], [1.08, 8.077, 10.168], [6.499, 9.331, 9.777], [8.557, 3.53, 2.597], [0.907, 1.234, 7.765], [1.989, 5.533, 0.326], [9.775, 2.255, 9.022], [3.154, 8.558, 1.64], [6.665, 7.313, 8.083], [8.572, 8.18, 3.091], [3.09, 10.764, 6.408], [5.353, 0.477, 8.529], [6.006, 0.796, 5.991], [9.884, 8.714, 0.857], [2.866, 1.129, 9.971], [0.395, 6.013, 5.296], [1.693, 8.64, 5.709], [6.055, 3.023, 8.789], [7.844, 4.669, 6.407], [3.716, 0.161, 1.479], [1.476, 6.841, 7.785], [9.782, 6.402, 7.267], [7.741, 0.732, 9.739], [7.51, 10.292, 7.531], [6.636, 4.641, 4.088], [4.933, 6.059, 1.541], [0.251, 3.514, 0.411], [5.703, 8.964, 6.181], [9.282, 1.714, 0.668], [2.621, 9.709, 8.753], [10.257, 10.793, 9.99], [10.792, 8.976, 7.975], [2.692, 2.617, 1.051]], "Si": [[7.968, 4.9, 3.211], [6.387, 5.774, 0.833], [3.626, 1.411, 0.474], [2.863, 9.993, 2.312], [6.698, 10.247, 6.112], [6.748, 10.686, 8.931], [8.934, 9.249, 4.265], [9.255, 1.15, 10.101], [2.329, 10.04, 5.196], [5.534, 7.543, 6.946], [0.325, 0.085, 3.347], [5.356, 3.339, 10.225], [0.122, 2.647, 8.119], [9.869, 7.792, 2.16], [6.395, 4.853, 5.666], [7.166, 7.872, 9.507]], "Ta": [[10.204, 2.913, 1.885], [9.683, 5.033, 6.1], [2.636, 7.832, 8.852], [3.253, 6.749, 1.185], [2.617, 0.57, 8.127], [10.36, 8.91, 9.939], [0.554, 5.98, 3.346], [2.017, 3.807, 10.615], [5.353, 2.098, 7.268], [0.197, 7.805, 6.591]]}}, "run_times": ["a learned potential's quench at 7 K/ps in LAMMPS, 4 melts to a run, 4 runs (397 to 404 atoms): 2,920 to 4,654 s each on 4 vCPUs (AMD EPYC, Intel Xeon).", "a learned potential's quench of 6 small cells in LAMMPS (83 atoms): 178 s on 4 vCPUs (AMD EPYC).", "r²SCAN relaxation, 6 runs (76 to 83 atoms): 36 to 100 s each on 16 vCPUs (AMD EPYC, Intel Xeon).", "r²SCAN single point, 6 runs (76 to 83 atoms): 5 to 16 s each on 16 vCPUs (AMD EPYC, Intel Xeon).", "HSE06 single point, 6 runs (76 to 83 atoms): 12 to 35 s each on 16 vCPUs (AMD EPYC, Intel Xeon)."]}